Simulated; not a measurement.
{"film": "amorphous In–Ga–Zn oxide (In:Ga:Zn = 5:1:6)", "defect": "an oxygen vacancy", "series": "Oxygen vacancies in amorphous In–Ga–Zn oxide (In:Ga:Zn = 5:1:6), from site to site", "method": "Plane-wave PAW DFT in our DFT code, at the one k-point (¼, ¼, ¼) and at the film's own fixed lattice. r²SCAN found the structures, with the middle of a smooth cutoff at 330 eV in the searches and then at 540 eV. HSE06, DD-PBE0 and HISS are single points at those structures, at 510 eV. DD-PBE0 has 1/ε∞ = 0.256 of exact exchange, by the film's calculated ε∞, and HISS is a double range-separated hybrid. An even number of electrons was relaxed without spin, and then tested for a lower magnetic state in r²SCAN, but in the hybrids only at saddles with a narrow gap. \"HSE06, relaxed\" is no single point, but has each structure converged again in HSE06. At each charge DFT relaxed starting structures about the site, and for a full shell that stayed there a learned potential proposed more. The lowest form at the site was taken, which needn't be the lowest in the cell. Where hops were searched, it then settled, step by step, into any lower minimum that it reaches with its electrons kept, either over less than 0.2 eV or, if that minimum is no hop away, by a way no higher than its lowest hop. Values are for the settled form unless they say otherwise. A vacancy lies at that O site of the perfect film which is left over when all O are matched to those by the least movement, so it can move while trapped electrons stay on some of the same metals. An ionised one often settles at another site, and its main level then includes that move. Annealing, which wasn't done, would let an ionised one find lower sites and the glass close up further about it, and so raise its levels. A hop moves an O or H by over 1.5 Å to another site, or changes what an H is bonded to. It keeps any trapped electrons at every minimum and saddle on its way, and in r²SCAN has a barrier back of at least 0.15 eV. Its barrier is r²SCAN's highest saddle over the start, with no zero-point energy or correction for images. Where it has several, those within 0.1 eV of that one were tested too, and some lower ones, as where its prefactor is large. Its rate adds the waiting time over any of them that lengthens the wait by a quarter or more in some method. An untested one may still be the slowest. A rate is along that one way, and counts no time in any minimum but the start. A hop's end may fall further. A single hop may be undone, so these aren't the activation energies of diffusion. Climbing-image nudged elastic bands (NEBs) ran towards the likeliest neighbouring minima. A saddle was sought at each hump, and any that converged was relaxed down both sides, until saddles, or NEBs with no hump, joined the two ends, or a few rounds had run. The lowest hops found are given, with each sort of end in turn. Rates are from harmonic transition-state theory with quantum modes and no thermal expansion, times Skodje and Truhlar's tunnelling factor for a parabolic barrier. A prefactor is one saddle's rate divided by exp(−barrier/kT), so it includes the zero-point energy, which the barrier leaves out. Every method's rate has r²SCAN's prefactor, in which any other mode within 15 cm⁻¹ of zero counts as 15. The modes are the whole cell's, at the lower cutoff. Structures and charges are r²SCAN's. In, Ga and Zn count as bonded to O within 2.65, 2.35 and 2.5 Å, and to H within 2.45, 2.2 and 2.25. A bond to O is broken or made if it passes that by 0.15 Å on both sides. Coordinates are in Å from the O, the vacant site, the H or the middle of two H.", "film's_making": "The film is modelled by 7 cubic, periodic and stoichiometric cells of 162 atoms, with no surface and no hydrogen of their own. A learned potential cooled each from a melt, at 10 K/ps from 1,900 to 700 K, at no pressure. 1 more of this film's cells was dropped for beginning to crystallise. r²SCAN relaxed the cells to zero pressure, though a cube keeps a shear stress of about 1 GPa, and aged them: it put a vacancy (neutral, and +2) or a proton at each O, or a hydride beside each metal atom, relaxed, undid that and relaxed again, and kept any form that was over 0.04 eV lower with no O–O or metal–metal bond. A wider search can still find lower ones. A sputtered or ALD film isn't made so, and its structure may differ.", "known_errors": "At 34 sites r²SCAN's search was repeated with twice the effort and another seed. Of their 50 lowest barriers, 37 stayed within 0.05 eV. The rest moved by a median of 24%, and three several-fold, mostly as the defect began in another form. At the full cutoff and with opposite finite differences, 12 hops' r²SCAN prefactors moved by 0.08 of a decade (root mean square; 20%), but the harmonic approximation itself wasn't tested. Converged again in cells eight times as large, in r²SCAN at the lower cutoff, 61 barriers moved by 0.10 eV (root mean square; 12% of their mean), and most where the defect rearranges the film widely. Nine more had saddles whose filled level lay over r²SCAN's conduction edge or within 0.3 eV of it, and at least four of those ionised. Even with their electrons kept at the defect, the nine fell by 25% on average (17% in HSE06 at those structures), and two by over 75%. At the same structures, 31 r²SCAN barriers differed in VASP by 0.05 eV (root mean square; 6%). Against the RPA at the same structures, 36 barriers of defects with H were on average 12% lower in r²SCAN, and 7 to 8% in HSE06 and DD-PBE0, while HISS's scattered by 12%. For 24 of bare vacancies, the root mean square difference was 5% in HSE06 and DD-PBE0, 10% in r²SCAN and 14% in HISS. ", "lab_check": "We found no measured barrier or rate that is known to be this defect's, so these values are unchecked. Models of films' anneals and transistors' drift that were built on like calculations have missed their tests against measurements.", "cell": {"atoms": "In30 Ga6 Zn36 O90", "side_Å": 12.66, "film's_density_g/cm³": 6.14}, "site": "cell 1, site 138 (InGaZn), an O that was chosen at random, apart from its cell's others", "charges": [{"charge": "+2", "start": {"vacant_O_site_in_the_perfect_film,_which_isn't_the_chosen_one": {"its_metals_(and_how_many_O_each_has)": "In at 2.06 Å (6 O), In at 2.13 Å (5 O), In at 2.25 Å (6 O), In at 2.29 Å (5 O)", "Bader_charge_e": -1.3, "electron's_potential_energy_over_the_mean_at_O_eV": 0.1}}, "search": "25 relaxations at neighbouring places, 71 NEBs and 67 saddles", "hops": [{"hop": "the vacancy moves", "saddles_on_the_way": 2, "at_the_highest": "a rearrangement on the way", "film's_change": {"furthest_move": "O by 2.16 Å", "move_over_0.5_Å": "4 O and 1 In", "bonds_broken": "1 In–O and 2 Zn–O", "bonds_made": "3 In–O and 1 Zn–O"}, "saddle": {"its_unstable_mode_moves_most": "O", "moving_O's_metals": "Zn at 2.04 Å (4 O), In at 2.15 Å (5 O), In at 2.33 Å (5 O), In at 2.45 Å (6 O)", "atoms_within_3.5_Å_of_the_moving_O_xyz": "O 0.00 0.00 0.00; Zn -0.97 1.80 -0.02; In 0.00 -1.32 1.70; In -1.56 -1.19 -1.25; In 0.67 0.61 -2.28; O -1.49 0.81 -1.91; O -1.59 -2.17 0.54; In 1.89 -1.81 -0.90; O 1.46 0.09 2.38; O 0.32 -1.55 -2.33; O 2.57 0.16 -1.47; Zn 1.73 1.90 1.56; O -0.06 2.83 1.41", "imaginary_wavenumber_cm⁻¹": 46}, "end": {"metals_about_the_emptied_site": "In2Zn2"}, "end_over_the_start_eV": {"r²SCAN": 0.46, "HSE06": 0.6, "DD-PBE0": 0.61, "HISS": 0.73}, "barrier_eV": {"r²SCAN": 0.64, "HSE06": 0.83, "DD-PBE0": 0.84, "HISS": 1.03, "HSE06, relaxed": 0.83}, "barrier's_range_across_methods": {"eV": 0.39, "percent_of_their_mean": 47}, "zero-point_change_eV": -0.07, "other_saddles_that_slow_it": [{"over_r²SCAN's_highest_eV": {"r²SCAN": -0.12, "HSE06": -0.16, "DD-PBE0": -0.16, "HISS": -0.29}, "imaginary_wavenumber_cm⁻¹": 91, "zero-point_change_eV": -0.03, "prefactor_THz": {"100 °C": 140.0, "250 °C": 140.0, "400 °C": 130.0}}], "rates": {"100 °C": {"prefactor_THz": 620.0, "log10_of_the_rate_per_second": {"r²SCAN": 6.1, "HSE06": 3.6, "DD-PBE0": 3.4, "HISS": 0.9, "HSE06, relaxed": 3.5}, "range_in_decades": 5.2}, "250 °C": {"prefactor_THz": 490.0, "log10_of_the_rate_per_second": {"r²SCAN": 8.4, "HSE06": 6.6, "DD-PBE0": 6.6, "HISS": 4.8, "HSE06, relaxed": 6.6}, "range_in_decades": 3.6}, "400 °C": {"prefactor_THz": 450.0, "log10_of_the_rate_per_second": {"r²SCAN": 9.7, "HSE06": 8.3, "DD-PBE0": 8.3, "HISS": 7.0, "HSE06, relaxed": 8.3}, "range_in_decades": 2.8}}, "notes": ["At the end, relaxing in HSE06 led to another structure, with a move of 0.9 Å, so that has no value.", "Its rates count the other saddle given too, while the barrier and the prefactor beside them are those of r²SCAN's highest alone. A height over it is from single points at both saddles, as the search left them, with spin tested only at a narrow gap. Relaxed HSE06 takes HSE06's."]}, {"hop": "the vacancy moves", "saddles_on_the_way": 1, "film's_change": {"furthest_move": "O by 2.60 Å", "move_over_0.5_Å": "9 O, 2 Zn and 2 In", "bonds_broken": "4 In–O and 3 Zn–O", "bonds_made": "5 In–O and 4 Zn–O"}, "saddle": {"its_unstable_mode_moves_most": "O", "moving_O's_metals": "In at 2.15 Å (5 O), In at 2.24 Å (5 O), In at 2.51 Å (5 O), In at 2.52 Å (6 O)", "atoms_within_3.5_Å_of_the_moving_O_xyz": "O 0.00 0.00 0.00; In -0.32 -0.55 2.05; In 0.65 0.65 -2.05; In 2.27 0.95 0.51; In 1.05 -2.27 -0.31; Zn -0.68 2.43 -0.17; O 2.40 -0.28 -1.18; O 1.23 2.31 -0.77; O 1.43 0.78 2.37; O -0.10 -2.55 1.41; O -1.66 1.97 -1.72; Zn -2.48 0.21 -1.85; O -0.73 -2.75 -1.49; O -0.85 -0.35 -3.18", "imaginary_wavenumber_cm⁻¹": 118}, "end": {"metals_about_the_emptied_site": "In2Zn2"}, "end_over_the_start_eV": {"r²SCAN": 0.74, "HSE06": 0.9, "DD-PBE0": 0.9, "HISS": 1.03, "HSE06, relaxed": 0.88}, "barrier_eV": {"r²SCAN": 1.0, "HSE06": 1.19, "DD-PBE0": 1.19, "HISS": 1.36, "HSE06, relaxed": 1.18}, "barrier's_range_across_methods": {"eV": 0.36, "percent_of_their_mean": 30}, "zero-point_change_eV": -0.06, "rates": {"100 °C": {"prefactor_THz": 50.0, "log10_of_the_rate_per_second": {"r²SCAN": 0.2, "HSE06": -2.4, "DD-PBE0": -2.4, "HISS": -4.6, "HSE06, relaxed": -2.2}, "range_in_decades": 4.8}, "250 °C": {"prefactor_THz": 40.0, "log10_of_the_rate_per_second": {"r²SCAN": 4.0, "HSE06": 2.2, "DD-PBE0": 2.1, "HISS": 0.5, "HSE06, relaxed": 2.2}, "range_in_decades": 3.5}, "400 °C": {"prefactor_THz": 36.0, "log10_of_the_rate_per_second": {"r²SCAN": 6.1, "HSE06": 4.7, "DD-PBE0": 4.6, "HISS": 3.4, "HSE06, relaxed": 4.7}, "range_in_decades": 2.7}}}, {"hop": "the vacancy moves", "saddles_on_the_way": 4, "film's_change": {"furthest_move": "O by 2.83 Å", "move_over_0.5_Å": "11 O, 2 Zn and 1 Ga", "bonds_broken": "4 In–O, 1 Ga–O and 5 Zn–O", "bonds_made": "5 In–O, 1 Ga–O and 4 Zn–O"}, "saddle": {"its_unstable_mode_moves_most": "O", "moving_O's_metals": "In at 2.03 Å (4 O), In at 2.06 Å (5 O)", "atoms_within_3.5_Å_of_the_moving_O_xyz": "O 0.00 0.00 0.00; In -1.22 -1.48 -0.65; In 0.37 2.02 -0.04; O -0.64 2.12 1.82; O 0.72 1.85 -2.17; O -2.77 -0.98 0.58; In -2.35 0.75 1.70; O 0.27 -2.74 -1.36; In 2.36 -2.12 -0.67; O -0.61 -2.25 2.36; Ga 1.13 -1.90 2.64", "imaginary_wavenumber_cm⁻¹": 93}, "end": {"metals_about_the_emptied_site": "In2Ga"}, "end_over_the_start_eV": {"r²SCAN": 0.3, "HSE06": 0.45, "DD-PBE0": 0.45, "HISS": 0.49, "HSE06, relaxed": 0.43}, "barrier_eV": {"r²SCAN": 1.23, "HSE06": 1.48, "DD-PBE0": 1.48, "HISS": 1.66, "HSE06, relaxed": 1.43}, "barrier's_range_across_methods": {"eV": 0.44, "percent_of_their_mean": 30}, "zero-point_change_eV": -0.06, "rates": {"100 °C": {"prefactor_THz": 470.0, "log10_of_the_rate_per_second": {"r²SCAN": -1.9, "HSE06": -5.3, "DD-PBE0": -5.4, "HISS": -7.8, "HSE06, relaxed": -4.6}, "range_in_decades": 5.9}, "250 °C": {"prefactor_THz": 400.0, "log10_of_the_rate_per_second": {"r²SCAN": 2.8, "HSE06": 0.4, "DD-PBE0": 0.3, "HISS": -1.4, "HSE06, relaxed": 0.9}, "range_in_decades": 4.2}, "400 °C": {"prefactor_THz": 370.0, "log10_of_the_rate_per_second": {"r²SCAN": 5.4, "HSE06": 3.5, "DD-PBE0": 3.4, "HISS": 2.1, "HSE06, relaxed": 3.9}, "range_in_decades": 3.3}}}]}, {"charge": "0", "start": {"vacant_O_site_in_the_perfect_film": {"its_metals_(and_how_many_O_each_has)": "Ga at 1.81 Å (4 O), Zn at 1.95 Å (4 O), In at 2.19 Å (5 O)", "Bader_charge_e": -1.31, "electron's_potential_energy_over_the_mean_at_O_eV": 0.17}, "trapped_electrons": {"of_the_highest_filled_level": "Ga with 3 O has 25% (and gains 0.81 e), Zn with 3 O has 16% (and gains 0.32 e)", "closest_of_those_metals": "Ga–Zn at 2.54 Å, against 3.08 in the perfect film"}}, "search": "12 relaxations at neighbouring places, 20 NEBs and 21 saddles", "ionising": "It can give electrons to the conduction band. In r²SCAN the lowest such way found has its top 0.38 eV over the start. That is only an upper bound, and has no rate, since the band lies well over its true edge at this k-point.", "hops": "None with a converged saddle and its electrons trapped all the way was found within about 3.5 eV, which doesn't show that there is none.", "notes": ["Its first way out only rearranged the O about it, while its electrons stayed on the same two metals. The search went on past such minima, and counted them as its own site."]}], "note_on_the_runs": "A run of rough relaxations has up to four, with the time of all and the steps of the longest.", "run_times": ["rough r²SCAN relaxations of a search, in our DFT code, 12 runs (161 atoms): 241 to 547 s each on 8 vCPUs (AMD EPYC).", "rough r²SCAN bands, with their saddles and descents, in our DFT code, 89 runs (161 atoms): 132 to 1,839 s each on 8 vCPUs (AMD EPYC, Intel Xeon).", "r²SCAN saddle search and single point, in our DFT code, 4 runs (161 atoms): 282 to 583 s each on 8 vCPUs (AMD EPYC).", "single points in HSE06, DD-PBE0, HISS, with the search for lower states, in our DFT code, 6 runs (161 atoms): 34 to 58 s each on one H200.", "HSE06 saddle search and single point, in our DFT code, 3 runs (161 atoms): 27 to 51 s each on one H200.", "r²SCAN relaxation and single point, in our DFT code, 3 runs (161 atoms): 248 to 265 s each on 8 vCPUs (AMD EPYC).", "HSE06 relaxation and single point, in our DFT code, 3 runs (161 atoms): 20 to 28 s each on one H200.", "the whole cell's rough r²SCAN force constants, by finite differences, in our DFT code, 4 runs (161 atoms): 157 to 166 s each on one H200.", "rough r²SCAN bands, with their saddles and descents, in our DFT code, 2 runs (161 atoms): 22 to 32 s each on one H100.", "the whole cell's rough r²SCAN force constants, by finite differences, in our DFT code (161 atoms): 164 s on one H100.", "single points in r²SCAN, HSE06, DD-PBE0, HISS, with the search for lower states, in our DFT code, 2 runs (161 atoms): 38 to 39 s each on one H100."]}